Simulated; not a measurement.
{"series": "Pairs of P on a site of C with a defect on a site of Si in 4H-SiC, at the charge -1", "what_changes": "the partner", "about": "These values are gathered from the members' own records, and the series may have further members that aren't given here. A pair of members is compared in the methods that have both. The methods disagree on it if two put it in opposite orders, each by more than any stated margin, and it's otherwise too close to tell if one is within that margin. Signs are counted likewise. A percentage is null where the mean size is within the margin. Agreement between methods doesn't show that they're right.", "quantities": [{"quantity": "the relaxation volume with the Fermi level tied to the valence band's edge, in Å³", "methods_and_checks": ["Plane-wave PAW DFT, from supercells' stresses, with each method on its own lattice. Against measurements, and as a share of their mean size, HSE06 missed the volumes of 12 dopants in Si, Ge, GaAs and diamond by 20% on average, the pressure shifts of 16 levels in Si, Ge, GaAs and InP by 19%, and the traceless dipoles of 6 defects in Si and diamond by 26%, with every clear sign right. Most of those levels' shifts are largely the band's own. No other host was checked, and so no oxide or nitride."], "members": [{"member": "Be on a site of Si", "HSE06": 9.2, "DD-r²SCAN": 9.4, "r²SCAN": 9.4, "HSEsol": 8.9}, {"member": "Mg on a site of Si", "HSE06": 18.0, "DD-r²SCAN": 18.1, "r²SCAN": 18.2}], "agreement": {"margin": 0.7, "all methods": {"on_each_member's_sign": {"agree": 2, "disagree": 0}, "on_each_pair's_order": {"agree": 1, "disagree": 0}}, "DD-r²SCAN against HSE06": {"on_each_member's_sign": {"agree": 2, "disagree": 0}, "on_each_pair's_order": {"agree": 1, "disagree": 0}, "mean_difference": 0.15, "mean_absolute_difference_as_percent_of_the_mean_size": 1.1, "mean_absolute_difference_in_changes_between_members_as_percent_of_their_mean_size": 1.1}, "r²SCAN against HSE06": {"on_each_member's_sign": {"agree": 2, "disagree": 0}, "on_each_pair's_order": {"agree": 1, "disagree": 0}, "mean_difference": 0.2, "mean_absolute_difference_as_percent_of_the_mean_size": 1.5, "mean_absolute_difference_in_changes_between_members_as_percent_of_their_mean_size": 0.0}}}]}